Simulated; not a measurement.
{"material": "amorphous Si₅₅Y₃₈Al₇ oxide", "family": "silicate, aluminate and oxynitride glasses", "design": {"Al": 7, "Mg": 0, "Sr": 0, "La": 0, "Y": 38, "Sc": 0, "Ta": 0, "Ti": 0, "nitrogen": 0}, "nominal_atomic_percent": {"Si": 19.82, "Y": 13.69, "Al": 2.52, "O": 63.96}, "method": "One small cell of this glass, which a learned potential quenched from the melt. r²SCAN in the DFT code relaxed the atoms without spin, in a cell whose volume the potential had set, and HSE06 was run on the result. A gap lies between a cell's highest filled and lowest empty levels at Γ, so tail and defect states count. The formation energy is from the elements' crystals and O₂ and N₂ molecules, with no correction. The quench is many orders of magnitude faster than any real melt's, and the glass has no hydrogen or pores, so a deposited film may be denser or lighter. This composition may crystallise or unmix when it is really melted.", "check_against_measurements": "None of these values has been checked against measurements.", "atoms_in_the_cell": {"Al": 2, "O": 53, "Si": 16, "Y": 12}, "shows_crystalline_order": false, "formation_energy_ev_per_atom": -3.284, "r2scan_gap_ev": 4.589, "hse06_gap_ev": 5.647, "relaxation": {"converged": true, "steps": 7, "energy_change_ev": -0.095, "largest_force_left_ev_per_angstrom": 0.049}, "structure_from_the_learned_potential": {"cubic_cell_side_angstrom": 10.451, "positions_angstrom": {"Al": [[7.236, 9.194, 7.136], [4.951, 9.106, 3.434]], "O": [[6.561, 2.366, 5.199], [1.68, 9.949, 1.472], [4.916, 0.419, 3.507], [4.492, 3.722, 6.059], [6.688, 5.623, 8.582], [8.771, 9.414, 7.946], [2.686, 8.268, 10.074], [5.991, 3.091, 0.453], [10.268, 3.496, 0.205], [3.704, 4.024, 8.65], [0.074, 8.408, 9.677], [4.223, 0.407, 10.027], [8.138, 2.87, 9.343], [7.261, 0.068, 5.94], [5.707, 5.861, 0.55], [7.742, 7.621, 9.864], [10.082, 0.905, 9.944], [2.024, 2.088, 0.235], [2.131, 0.873, 3.624], [1.471, 7.68, 7.7], [4.696, 6.12, 7.023], [2.338, 5.159, 6.609], [2.324, 4.949, 1.896], [4.996, 1.41, 7.804], [0.276, 5.955, 3.514], [2.919, 1.267, 6.157], [10.021, 6.26, 6.035], [1.031, 8.157, 4.714], [7.189, 7.459, 6.788], [1.62, 7.482, 1.934], [9.016, 8.046, 4.312], [9.673, 4.984, 8.466], [3.96, 2.942, 2.158], [0.936, 2.528, 7.824], [8.961, 2.214, 6.312], [8.96, 9.131, 2.051], [5.535, 4.467, 3.878], [3.955, 8.79, 1.984], [6.825, 0.677, 9.688], [5.736, 9.439, 8.026], [0.442, 0.463, 5.462], [8.594, 1.042, 3.872], [10.352, 1.606, 2.006], [7.93, 1.456, 1.266], [7.935, 6.593, 2.429], [1.677, 10.201, 8.393], [6.878, 4.906, 6.131], [6.587, 8.631, 3.271], [1.399, 3.029, 4.884], [8.184, 5.135, 0.169], [2.857, 6.145, 4.025], [4.323, 8.804, 5.093], [8.482, 3.469, 2.918]], "Si": [[7.155, 2.12, 10.42], [1.71, 1.423, 5.088], [2.529, 8.603, 1.213], [10.271, 7.054, 4.656], [0.419, 1.983, 0.428], [5.962, 3.881, 5.3], [8.828, 1.982, 2.538], [6.368, 6.123, 7.1], [1.757, 6.146, 2.801], [1.533, 8.695, 8.977], [9.127, 4.131, 9.714], [7.944, 1.449, 5.347], [7.004, 6.207, 10.071], [8.041, 8.082, 2.952], [3.751, 4.711, 7.2], [5.394, 0.304, 8.928]], "Y": [[0.324, 9.917, 3.338], [9.568, 7.196, 8.036], [4.892, 0.479, 5.697], [8.751, 9.578, 10.374], [3.994, 4.247, 0.452], [6.983, 4.776, 2.205], [0.233, 4.067, 6.537], [3.521, 0.892, 1.8], [3.229, 3.927, 3.853], [2.822, 1.689, 8.507], [10.176, 0.748, 7.602], [2.793, 7.424, 5.878]]}}, "structure_relaxed_by_dft": {"cubic_cell_side_angstrom": 10.451, "positions_angstrom": {"Al": [[7.246, 9.178, 7.125], [4.939, 9.107, 3.444]], "O": [[6.558, 2.365, 5.199], [1.674, 9.955, 1.465], [4.911, 0.42, 3.523], [4.463, 3.71, 6.05], [6.626, 5.606, 8.605], [8.787, 9.366, 7.926], [2.701, 8.283, 10.082], [5.982, 3.105, 0.382], [10.261, 3.486, 0.188], [3.669, 4.01, 8.642], [0.084, 8.4, 9.704], [4.252, 0.412, 10.031], [8.141, 2.863, 9.305], [7.288, 0.066, 5.931], [5.718, 5.866, 0.593], [7.736, 7.594, 9.858], [10.065, 0.888, 9.949], [2.011, 2.059, 0.224], [2.147, 0.862, 3.625], [1.47, 7.689, 7.724], [4.668, 6.106, 7.015], [2.313, 5.15, 6.597], [2.331, 4.958, 1.898], [5.002, 1.434, 7.819], [0.277, 5.965, 3.514], [2.925, 1.216, 6.173], [10.043, 6.271, 6.035], [1.045, 8.162, 4.713], [7.161, 7.445, 6.784], [1.6, 7.495, 1.925], [9.028, 8.053, 4.316], [9.664, 4.962, 8.438], [3.96, 2.962, 2.118], [0.925, 2.522, 7.8], [8.974, 2.222, 6.286], [8.936, 9.143, 2.059], [5.542, 4.445, 3.878], [3.937, 8.804, 2.002], [6.857, 0.664, 9.685], [5.744, 9.473, 7.995], [0.458, 0.46, 5.464], [8.592, 1.064, 3.857], [10.357, 1.623, 2.016], [7.916, 1.553, 1.276], [7.946, 6.614, 2.43], [1.669, 10.204, 8.417], [6.858, 4.902, 6.142], [6.583, 8.638, 3.325], [1.447, 3.009, 4.909], [8.171, 5.109, 0.16], [2.844, 6.165, 4.017], [4.304, 8.796, 5.104], [8.542, 3.514, 2.966]], "Si": [[7.155, 2.134, 10.39], [1.732, 1.401, 5.093], [2.528, 8.612, 1.219], [10.282, 7.065, 4.655], [0.409, 1.971, 0.423], [5.942, 3.867, 5.313], [8.841, 2.031, 2.541], [6.338, 6.11, 7.115], [1.747, 6.161, 2.794], [1.537, 8.7, 9.001], [9.116, 4.117, 9.695], [7.945, 1.452, 5.335], [6.993, 6.188, 10.082], [8.035, 8.1, 2.976], [3.724, 4.699, 7.193], [5.416, 0.328, 8.92]], "Y": [[0.342, 9.933, 3.346], [9.613, 7.191, 8.05], [4.897, 0.445, 5.721], [8.759, 9.548, 10.381], [4.009, 4.263, 0.429], [7.009, 4.789, 2.23], [0.224, 4.038, 6.495], [3.531, 0.886, 1.803], [3.223, 3.943, 3.815], [2.831, 1.68, 8.519], [10.172, 0.751, 7.609], [2.787, 7.414, 5.874]]}}, "run_times": ["a learned potential's quench at 7 K/ps in LAMMPS, 4 melts to a run, 4 runs (397 to 402 atoms): 2,806 to 2,840 s each on 4 vCPUs (Intel Xeon).", "a learned potential's quench of 6 small cells in LAMMPS (78 atoms): 234 s on 4 vCPUs (AMD EPYC).", "r²SCAN relaxation, 6 runs (78 to 83 atoms): 35 to 62 s each on 16 vCPUs (Intel Xeon).", "r²SCAN single point, 6 runs (78 to 83 atoms): 8 to 22 s each on 16 vCPUs (Intel Xeon).", "HSE06 single point, 6 runs (78 to 83 atoms): 19 to 36 s each on 16 vCPUs (Intel Xeon)."]}